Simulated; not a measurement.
{"material": "Fm-3m TbAs(100) on F-43m AlAs(110)", "family": "metals on semiconductors and insulators", "design": {"substrate": "AlAs", "film": "TbAs", "fit": 1}, "method": "One abrupt interface between two stoichiometric slabs in vacuum, at 0 K, with the film strained to the substrate. Indices are on the axes of each space group's standard setting. Each crystal was relaxed beforehand in r²SCAN+rVV10 in VASP. The learned potential PET-MAD ranked its faces and endings, and with D3 chose the arrangement, and but for magnetic metals and some other magnets set the film's thinning and inner displacements and each slab's far face, which DFT holds as they are. r²SCAN+rVV10 in our DFT code (PAW, 480 eV, dipole correction) relaxed up to 6 Å on each side of the interface, and the same atoms of each slab alone, for up to three pairs of endings. The values are those of the pair with the highest work of separation less the cost of its two cuts, which is the potential's less what the bare slabs gain in DFT. Band edges are those of the unstrained bulk crystals in HSE06, plus any spin–orbit shift from r²SCAN in VASP, lined up by the atoms' potentials in each slab's middle, and followed to the interface along any field there.", "check_against_measurements": {"summary": "The barriers were compared with published measurements on 249 pairs, whatever face was measured and with a pair's two barriers related by its measured gap, and were 0.45 eV off for electrons and 0.53 for holes (root mean square), with the largest misses on wide gaps. Their differences between two substrates under one metal beat predicting none, though for electrons only narrowly without the gaps of over 5 eV, but those between two metals on one substrate didn't: they were 0.44 eV off against 0.38, though 70% of those measured at 0.2 eV or more had the right sign. The works were compared with those of 62 pairs, mostly from liquid drops on ceramics or glass and then raised by 28% (the median by which the solid metals' calculated surface energies exceed their liquids' measured surface tensions), and were 0.76 J/m² too high on average, most of all on nitrides, SiC and diamond, and their differences were worse than predicting none (1.04 against 0.54 J/m²). The dipole is unchecked. Where two metals' barriers were calculated to differ by 0.65 eV or more, the measured difference was typically a third of that, so a ranking of metals is the calculation's, and may not hold in real contacts. The 25 electron barriers that were calculated at 0.6 eV or less, with 1.5 eV or more for holes, were 0.5 eV too low on average. About a fifth of the library was added after this comparison: most of its magnets, ordered alloys and semimetals, every crystal of over 24 atoms, and those with Pr, Nd or a noble gas. Eleven electron barriers with those metals, seven of them Cr's, were then 0.77 eV off, or 0.43 without Cr on BN, which was 2.2 eV too low. Three more were stopped unfinished.", "properties": {"electron barrier": {"bar": "missed, with an error in a change of substrate of 0.63 eV, against a bar of 0.40 and 1.31 for predicting no change", "least_change_taken_as_resolved": "0.65 eV"}, "hole barrier": {"bar": "missed, with an error in a change of substrate of 0.80 eV, against a bar of 0.40 and 1.71 for predicting no change", "least_change_taken_as_resolved": "0.8 eV"}}, "failed": {"a barrier's change between two metals on one substrate": "an error of 0.44 eV, against a bar of 0.40 and 0.38 for predicting no change", "work of separation": "an error in a change of 1.04 J/m², against a bar of 0.45 and 0.54 for predicting no change"}}, "known_limit": "Against measurements of liquid metals on crystals with a gap, this method's works of separation did worse than predicting no change. They are those of ideal, clean faces, and can be many times the measured ones, above all on diamond, SiC and nitrides. Where our DFT code holds a lanthanide's 4f shell in the core, it uses pslibrary's PAW files with an added f projector. That projector was set by agreement with VASP, so a repeat in VASP isn't wholly independent. Our DFT code often warns that a k-mesh, which is shifted off Γ, lacks the crystal's symmetry. For 107 bulk crystals with that warning, the HSE06 gaps were within 0.1 eV of VASP's. Its effect on the slabs is untested.", "warnings": ["The 4f electrons of Tb are held in the core, as for a trivalent atom, by pslibrary's PAW files with an added f projector that was set by agreement with VASP.", "Nothing tests how far the two crystals would react in time, or whether this interface could be grown. Other faces, endings or oxygen contents can give very different values."], "caution": "Some of these results are doubtful; see the notes after them.", "substrate": {"formula": "AlAs", "space_group": "F-43m", "lattice_lengths_A": [5.667, 5.667, 5.667], "face": "(110)", "cells_in_the_ending": 1, "outer_planes_before_relaxing": "AlAs, AlAs at 2.0 Å", "on_the_relaxed_bare_face": "each element's outermost atom lies at a depth of 0.0 Å for As and 0.7 Å for Al", "hse06_gap_eV": 1.98, "r2scan_rvv10_gap_without_spin_orbit_coupling_eV": 1.76, "spin_orbit_coupling_included": true, "bare_ionisation_energy_eV": 5.74, "bare_electron_affinity_eV": 3.76}, "film": {"formula": "TbAs", "space_group": "Fm-3m", "lattice_lengths_A": [5.824, 5.824, 5.824], "face": "(100)", "cells_in_the_ending": 1, "outer_planes_before_relaxing": "TbAs, TbAs at 2.9 Å", "on_the_relaxed_bare_face": "each element's outermost atom lies at a depth of 0.0 Å for As and 0.1 Å for Tb", "note": "The lattice lengths are the unstrained crystal's, and the bare levels the strained film's.", "bare_work_function_eV": 3.98}, "fit": "4 cells of TbAs(100) on 3 of AlAs(110), with [001] along [001], in 68.1 Å² and 86 atoms; the film is strained by +3.2% and −2.7% in the plane and +0.2% along its normal", "values": {"electron_barrier_eV": 0.51, "hole_barrier_eV": 1.47, "work_of_separation_J_per_m2": 0.58, "shortest_distance_across_A": 2.52, "interface_dipole_eV": -0.3}, "standard_errors": {"electron_barrier_eV": 0.08, "hole_barrier_eV": 0.08, "interface_dipole_eV": 0.08}, "definitions": {"electron_barrier_eV": "The substrate's conduction edge less the Fermi level.", "hole_barrier_eV": "The Fermi level less the substrate's valence edge.", "work_of_separation_J_per_m2": "The energy to part the interface into two relaxed slabs, with the film still strained.", "shortest_distance_across_A": "The shortest distance between an atom of the substrate and one of the film.", "interface_dipole_eV": "How far joining raises the film's levels against the substrate's, from where a common vacuum level puts them.", "standard_errors": "Rough allowances for tied endings, a field in a slab, charge in r²SCAN's bands or a semimetal's gap on the k-mesh. They aren't statistical, and leave out the method's own error."}, "search": ["the learned potential PET-MAD, with D3's dispersion, relaxed 32 placings, and has a work of separation of 0.66 J/m² for this one", "AlAs ends, before relaxing and in one cell of its face, in AlAs, AlAs at 2.0 Å", "TbAs ends, before relaxing and in one cell of its face, in TbAs, TbAs at 2.9 Å", "the potential has no spin, and was given Y in place of Tb"], "other_endings": [], "bonding": "shortest distance across 2.52 Å (As–As, the film's atom first); contacts within 1.17 times their covalent radii and 0.7 Å of both atoms' shortest: As–As 1.5 per nm² at 2.52 Å, As–Al 2.9 per nm² at 2.53 Å, Tb–As 4.4 per nm² at 2.95–3.02 Å, Tb–Al 1.5 per nm² at 3.16 Å", "structure": {"cell_A": [[0.0, 5.667, 0.0], [-12.022, 0.0, 0.0], [0.0, 0.0, 40.96]], "symbols": "Al As Al As Al As Al As Al As Al As Al As Al As Al As Al As Al As Al As Al As Al As Al As Al As Al As Al As Al As Al As Al As Al As Al As Al As Al As Al As Al As Tb As Tb As Tb As Tb As Tb As Tb As Tb As Tb As Tb As Tb As Tb As Tb As Tb As Tb As Tb As Tb As", "substrate_atoms": 54, "positions_from_the_learned_potential_A": [[-8.02, 5.24, 7.36], [-6.01, 4.08, 6.68], [-6.01, 2.85, 8.81], [-8.02, 1.43, 8.92], [-8.01, 5.65, 10.92], [-6.01, 4.22, 10.88], [-6.01, 2.83, 12.9], [-8.01, 1.42, 12.9], [-8.01, 0.0, 14.91], [-6.01, 4.25, 14.91], [-6.01, 2.83, 16.91], [-8.01, 1.42, 16.91], [-8.04, 0.02, 18.93], [-6.03, 4.27, 18.89], [-6.05, 2.8, 20.81], [-8.06, 1.45, 21.0], [-7.77, 0.06, 23.0], [-6.02, 4.07, 22.86], [-4.01, 5.24, 7.36], [-2.01, 4.08, 6.68], [-2.0, 2.85, 8.81], [-4.01, 1.43, 8.92], [-4.01, 5.65, 10.92], [-2.0, 4.22, 10.88], [-2.0, 2.83, 12.9], [-4.01, 1.42, 12.9], [-4.01, 0.0, 14.91], [-2.0, 4.25, 14.91], [-2.0, 2.83, 16.91], [-4.01, 1.42, 16.91], [-4.01, 5.63, 18.84], [-1.98, 4.27, 18.89], [-1.97, 2.8, 20.81], [-4.01, 1.43, 20.81], [-4.01, 5.26, 22.33], [-2.0, 4.06, 22.86], [-0.0, 5.24, 7.36], [-10.02, 4.08, 6.68], [-10.02, 2.85, 8.81], [-0.0, 1.43, 8.92], [-12.02, 5.65, 10.92], [-10.02, 4.22, 10.88], [-10.02, 2.83, 12.9], [0.0, 1.42, 12.9], [0.0, 0.0, 14.91], [-10.02, 4.25, 14.91], [-10.02, 2.83, 16.91], [-12.02, 1.42, 16.91], [-12.0, 0.02, 18.93], [-10.02, 4.24, 18.97], [-10.02, 2.92, 21.03], [-11.98, 1.44, 21.0], [-0.26, 0.05, 23.0], [-10.02, 4.48, 23.08], [-7.02, 0.48, 34.13], [-7.02, 3.32, 34.28], [-7.01, 3.32, 31.34], [-7.02, 0.48, 31.31], [-7.04, 0.49, 28.44], [-4.01, 0.45, 28.44], [-6.87, 3.31, 25.57], [-7.09, 0.51, 25.42], [-1.01, 0.48, 34.13], [-1.0, 3.32, 34.28], [-1.0, 3.32, 31.34], [-1.01, 0.48, 31.31], [-0.98, 0.48, 28.44], [-10.02, 0.52, 28.42], [-1.15, 3.31, 25.57], [-0.94, 0.51, 25.42], [-10.02, 3.32, 34.13], [-10.02, 0.48, 34.28], [-10.02, 0.48, 31.34], [-10.02, 3.32, 31.31], [-10.02, 3.36, 28.46], [-7.04, 3.32, 28.43], [-10.02, 0.47, 25.62], [-10.02, 3.28, 25.31], [-4.01, 3.32, 34.13], [-4.01, 0.48, 34.28], [-4.01, 0.48, 31.34], [-4.01, 3.32, 31.31], [-4.01, 3.29, 28.49], [-0.98, 3.32, 28.43], [-4.01, 0.38, 25.65], [-4.01, 3.19, 25.69]], "relaxed_positions_A": [[-8.02, 5.24, 7.36], [-6.01, 4.08, 6.68], [-6.01, 2.85, 8.81], [-8.02, 1.43, 8.92], [-8.01, 5.65, 10.92], [-6.01, 4.22, 10.88], [-6.01, 2.83, 12.9], [-8.01, 1.42, 12.9], [-8.01, 0.0, 14.91], [-6.01, 4.25, 14.91], [-6.01, 2.83, 16.91], [-8.01, 1.42, 16.91], [-8.04, 0.02, 18.96], [-6.04, 4.26, 18.88], [-6.02, 2.79, 20.82], [-8.05, 1.43, 21.01], [-7.74, 0.02, 23.01], [-6.0, 4.05, 22.85], [-4.01, 5.24, 7.36], [-2.01, 4.08, 6.68], [-2.0, 2.85, 8.81], [-4.01, 1.43, 8.92], [-4.01, 5.65, 10.92], [-2.0, 4.22, 10.88], [-2.0, 2.83, 12.9], [-4.01, 1.42, 12.9], [-4.01, 0.0, 14.91], [-2.0, 4.25, 14.91], [-2.0, 2.83, 16.91], [-4.01, 1.42, 16.91], [-4.01, 5.62, 18.86], [-1.98, 4.26, 18.88], [-2.0, 2.79, 20.82], [-4.01, 1.4, 20.8], [-4.01, 5.42, 22.58], [-2.01, 4.05, 22.85], [-0.0, 5.24, 7.36], [-10.02, 4.08, 6.68], [-10.02, 2.85, 8.81], [-0.0, 1.43, 8.92], [-12.02, 5.65, 10.92], [-10.02, 4.22, 10.88], [-10.02, 2.83, 12.9], [0.0, 1.42, 12.9], [0.0, 0.0, 14.91], [-10.02, 4.25, 14.91], [-10.02, 2.83, 16.91], [-12.02, 1.42, 16.91], [-12.0, 0.02, 18.96], [-10.02, 4.24, 18.97], [-10.02, 2.9, 21.04], [-11.99, 1.43, 21.01], [-0.28, 0.02, 23.01], [-10.02, 4.49, 23.07], [-7.02, 0.5, 34.13], [-7.01, 3.33, 34.28], [-7.01, 3.33, 31.34], [-7.02, 0.5, 31.32], [-7.04, 0.5, 28.44], [-4.01, 0.47, 28.46], [-6.87, 3.3, 25.57], [-7.08, 0.5, 25.41], [-1.01, 0.5, 34.13], [-1.0, 3.33, 34.28], [-1.0, 3.33, 31.34], [-1.0, 0.5, 31.32], [-0.98, 0.5, 28.44], [-10.02, 0.52, 28.42], [-1.14, 3.3, 25.57], [-0.93, 0.5, 25.41], [-10.02, 3.33, 34.13], [-10.02, 0.5, 34.28], [-10.02, 0.5, 31.34], [-10.02, 3.33, 31.32], [-10.02, 3.36, 28.45], [-7.04, 3.33, 28.42], [-10.02, 0.46, 25.62], [-10.02, 3.27, 25.27], [-4.01, 3.33, 34.13], [-4.01, 0.5, 34.28], [-4.01, 0.5, 31.34], [-4.01, 3.33, 31.32], [-4.01, 3.3, 28.47], [-0.97, 3.33, 28.42], [-4.01, 0.41, 25.67], [-4.01, 3.22, 25.66]], "largest_force_eV_per_A": 0.05}, "notes_on_the_results": {"warnings": ["TbAs has few states at its Fermi level, which its faces, strain or doping can therefore move, and it's calculated without spin–orbit coupling. On this k-mesh its slab shows a gap of 0.17 eV, within which that level is unsure, and the standard errors allow half of it."]}, "run_times": ["structure search with the learned potential PET-MAD and D3 (86 atoms): 140 s on 16 vCPUs (AMD EPYC).", "r²SCAN+rVV10 potentials and edges of a bulk crystal in our DFT code (2 atoms): 4 s on 16 vCPUs (AMD EPYC).", "HSE06 band edges of a bulk crystal in our DFT code (2 atoms): 6 s on 16 vCPUs (AMD EPYC).", "r²SCAN+rVV10 relaxation of a slab in our DFT code, 3 runs (32 to 86 atoms): 16 to 1,195 s each on 16 vCPUs (AMD EPYC).", "r²SCAN+rVV10 single point of a slab in our DFT code, 3 runs (32 to 86 atoms): 79 to 1,325 s each on 16 vCPUs (AMD EPYC)."]}